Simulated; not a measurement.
{"material": "amorphous Sr₄₉Si₄₃La₈ oxide", "family": "silicate, aluminate and oxynitride glasses", "design": {"Al": 0, "Mg": 0, "Sr": 49, "La": 8, "Y": 0, "Sc": 0, "Ta": 0, "Ti": 0, "nitrogen": 0}, "nominal_atomic_percent": {"Sr": 19.84, "Si": 17.41, "La": 3.24, "O": 59.51}, "method": "One small cell of this glass, which a learned potential quenched from the melt. r²SCAN in the DFT code relaxed the atoms without spin, in a cell whose volume the potential had set, and HSE06 was run on the result. A gap lies between a cell's highest filled and lowest empty levels at Γ, so tail and defect states count. The formation energy is from the elements' crystals and O₂ and N₂ molecules, with no correction. The quench is many orders of magnitude faster than any real melt's, and the glass has no hydrogen or pores, so a deposited film may be denser or lighter. This composition may crystallise or unmix when it is really melted.", "check_against_measurements": "None of these values has been checked against measurements.", "atoms_in_the_cell": {"La": 2, "O": 47, "Si": 14, "Sr": 16}, "shows_crystalline_order": false, "formation_energy_ev_per_atom": -3.198, "r2scan_gap_ev": 3.728, "hse06_gap_ev": 4.748, "relaxation": {"converged": true, "steps": 6, "energy_change_ev": -0.116, "largest_force_left_ev_per_angstrom": 0.061}, "structure_from_the_learned_potential": {"cubic_cell_side_angstrom": 10.675, "positions_angstrom": {"La": [[8.535, 3.588, 0.169], [2.161, 0.876, 7.624]], "O": [[8.97, 1.44, 8.045], [1.968, 9.029, 6.551], [4.059, 4.443, 3.965], [1.341, 8.31, 3.484], [4.18, 1.54, 5.781], [1.362, 4.489, 0.785], [8.771, 6.088, 3.318], [10.452, 4.122, 9.463], [9.438, 1.296, 10.66], [3.576, 9.524, 8.468], [4.123, 6.574, 2.386], [0.942, 0.741, 5.246], [7.634, 3.85, 4.206], [4.602, 5.624, 9.653], [3.203, 0.479, 1.848], [5.688, 4.408, 1.847], [6.89, 7.928, 8.858], [9.334, 2.909, 2.296], [4.876, 9.581, 0.521], [9.835, 2.704, 4.997], [8.082, 9.095, 6.726], [4.336, 1.633, 8.393], [8.032, 5.959, 5.844], [7.907, 1.307, 3.853], [1.999, 2.439, 9.895], [1.503, 2.986, 3.759], [1.268, 2.927, 6.539], [2.145, 4.952, 8.878], [10.166, 7.63, 1.772], [2.402, 7.254, 10.152], [4.542, 8.656, 6.049], [7.914, 3.919, 8.134], [7.525, 8.113, 1.996], [3.407, 6.908, 7.684], [4.995, 3.827, 7.005], [0.25, 10.145, 1.757], [8.504, 5.965, 0.66], [9.542, 7.451, 8.229], [0.852, 5.711, 5.397], [0.429, 0.016, 8.944], [6.193, 6.042, 3.953], [5.231, 10.141, 3.228], [6.603, 1.709, 7.02], [9.518, 9.227, 3.865], [5.756, 1.27, 1.392], [8.583, 9.829, 9.274], [6.896, 2.126, 9.647]], "Si": [[0.025, 8.912, 2.777], [8.646, 6.97, 1.931], [4.968, 5.342, 2.98], [8.291, 8.494, 8.235], [4.986, 2.223, 7.014], [8.722, 2.694, 3.756], [3.176, 6.227, 9.198], [9.601, 0.474, 9.288], [1.336, 3.909, 9.939], [7.679, 5.478, 4.371], [4.78, 0.001, 1.74], [7.567, 2.361, 8.198], [0.834, 2.362, 5.061], [3.388, 8.527, 7.18]], "Sr": [[5.657, 7.243, 0.567], [6.319, 5.775, 7.668], [9.996, 4.565, 6.95], [10.674, 6.605, 10.151], [6.486, 8.544, 4.599], [1.029, 1.865, 1.635], [4.636, 3.056, 10.545], [2.324, 9.587, 0.046], [5.446, 2.283, 3.707], [2.899, 4.708, 6.107], [10.611, 7.794, 5.777], [9.152, 0.276, 5.686], [1.758, 5.65, 3.037], [8.16, 10.625, 1.769], [2.937, 9.98, 4.342], [5.813, 10.33, 9.015]]}}, "structure_relaxed_by_dft": {"cubic_cell_side_angstrom": 10.675, "positions_angstrom": {"La": [[8.555, 3.572, 0.199], [2.147, 0.856, 7.609]], "O": [[8.965, 1.424, 8.082], [2.038, 9.054, 6.507], [4.01, 4.522, 3.956], [1.308, 8.286, 3.5], [4.17, 1.491, 5.809], [1.358, 4.465, 0.812], [8.746, 6.081, 3.281], [10.43, 4.121, 9.481], [9.437, 1.256, 0.024], [3.602, 9.507, 8.466], [4.139, 6.639, 2.361], [0.949, 0.727, 5.277], [7.633, 3.857, 4.191], [4.59, 5.619, 9.641], [3.204, 0.453, 1.885], [5.646, 4.425, 1.85], [6.896, 7.903, 8.83], [9.352, 2.89, 2.311], [4.902, 9.633, 0.508], [9.846, 2.691, 4.986], [8.089, 9.111, 6.738], [4.321, 1.632, 8.416], [8.045, 5.976, 5.815], [7.884, 1.317, 3.864], [1.974, 2.446, 9.885], [1.54, 2.949, 3.779], [1.265, 2.924, 6.543], [2.103, 4.972, 8.905], [10.137, 7.641, 1.749], [2.417, 7.256, 10.184], [4.602, 8.584, 6.071], [7.917, 3.914, 8.08], [7.493, 8.092, 1.984], [3.371, 6.905, 7.69], [5.017, 3.796, 6.98], [0.315, 10.12, 1.731], [8.491, 5.964, 0.627], [9.549, 7.442, 8.2], [0.867, 5.752, 5.433], [0.418, 10.661, 8.951], [6.185, 6.048, 3.954], [5.277, 10.13, 3.203], [6.592, 1.668, 7.06], [9.503, 9.281, 3.811], [5.712, 1.334, 1.427], [8.586, 9.792, 9.308], [6.917, 2.173, 9.668]], "Si": [[0.028, 8.913, 2.758], [8.627, 6.961, 1.902], [4.941, 5.39, 2.962], [8.296, 8.473, 8.227], [4.972, 2.196, 7.028], [8.716, 2.695, 3.767], [3.161, 6.225, 9.206], [9.596, 0.442, 9.317], [1.313, 3.912, 9.967], [7.671, 5.489, 4.352], [4.792, 0.029, 1.747], [7.569, 2.36, 8.2], [0.853, 2.343, 5.069], [3.421, 8.518, 7.173]], "Sr": [[5.65, 7.265, 0.523], [6.295, 5.764, 7.622], [10.006, 4.584, 6.927], [10.665, 6.644, 10.146], [6.507, 8.534, 4.59], [1.051, 1.84, 1.667], [4.632, 3.091, 10.528], [2.353, 9.567, 0.066], [5.4, 2.372, 3.716], [2.886, 4.729, 6.133], [10.663, 7.832, 5.769], [9.145, 0.282, 5.684], [1.745, 5.655, 3.044], [8.149, 10.593, 1.802], [2.973, 9.947, 4.325], [5.826, 10.317, 8.976]]}}, "run_times": ["a learned potential's quench at 7 K/ps in LAMMPS, 4 melts to a run, 4 runs (398 to 400 atoms): 2,360 to 2,585 s each on 4 vCPUs (AMD EPYC, Intel Xeon).", "a learned potential's quench of 6 small cells in LAMMPS (79 atoms): 148 s on 4 vCPUs (AMD EPYC).", "r²SCAN relaxation, 6 runs (79 atoms): 24 to 88 s each on 16 vCPUs (AMD EPYC, Intel Xeon).", "r²SCAN single point, 6 runs (79 atoms): 7 to 20 s each on 16 vCPUs (AMD EPYC, Intel Xeon).", "HSE06 single point, 6 runs (79 atoms): 15 to 35 s each on 16 vCPUs (AMD EPYC, Intel Xeon)."]}